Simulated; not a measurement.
{"formula": "Bi2F7", "space_group": "P2_1/m", "property": "effective masses", "method": {"name": "r²SCAN+rVV10 without spin–orbit coupling or phonons, as the bare bands' conductivity masses, averaged over each edge's carriers at 300 K", "program": "The DFT code and BoltzTraP2 26.3.1"}, "notes": ["The layers lie in the ab plane.", "A carrier's mass is the harmonic mean over directions.", "The distance to the next band is the least at one k-point, among the states within 0.1 eV of the edge.", "Spin–orbit coupling on its heavy atoms can change the masses markedly.", "Coordinates of k are in the reciprocal axes of the conventional cell.", "The remaining notes are on the crystal's structure and ground state.", "The gap of a halide in r²SCAN+rVV10 is typically 25 to 35% too narrow, by our tests."], "caution": "Some of these results are doubtful; see the notes after them.", "structure": {"cell": {"a": 4.486, "b": 10.826, "c": 10.792, "beta": 92.42}, "sites": [["Bi", "2e", 0.1141, 0.25, 0.4745], ["Bi", "2e", 0.7021, 0.25, 0.0825], ["Bi", "4f", 0.3116, 0.5626, 0.2228], ["F", "2e", 0.4278, 0.25, 0.9161], ["F", "2e", 0.394, 0.25, 0.6257], ["F", "2e", 0.8393, 0.25, 0.3239], ["F", "2e", 0.9074, 0.25, 0.7786], ["F", "4f", 0.138, 0.0009, 0.7728], ["F", "4f", 0.123, 0.6165, 0.4466], ["F", "4f", 0.2029, 0.5795, 0.0298], ["F", "4f", 0.3542, 0.1152, 0.3992], ["F", "4f", 0.337, 0.131, 0.143]], "relaxed_in": "r²SCAN+rVV10", "starting_structure": "a guess, made by putting other elements into another crystal's structure, and relaxing or resizing it with learned potentials"}, "values": {"electron_mass_mₑ": 5.3, "electron_masses_by_direction_mₑ": {"along b": 3.0, "at 31° from [10−1]": 7.8, "at 14° from [101]": 9.6}, "electron_mass_within_layers_mₑ": 4.4, "electron_density_of_states_mass_mₑ": 4.9, "effective_density_of_conduction_states_at_300_K_per_cm3": 2.7e+20, "conduction_bottom_at": "Γ", "distance_to_the_next_conduction_band_eV": 0.0, "hole_mass_mₑ": 1.7, "hole_masses_by_direction_mₑ": {"along a": 0.88, "along b": 1.7, "normal to the ab plane": 11}, "hole_mass_within_layers_mₑ": 1.2, "hole_density_of_states_mass_mₑ": 2.0, "effective_density_of_valence_states_at_300_K_per_cm3": 7.3e+19, "valence_top_at": "zone-boundary point k = (0.5, 0, 0)", "distance_to_the_next_valence_band_eV": 0.01}, "ground_state": {"method": "r²SCAN+rVV10", "program": "dft", "energy_above_hull_meV_per_atom": 16, "magnetic_order": "none"}, "notes_on_the_results": {"notes": ["The remaining notes are on the crystal's structure and ground state.", "The crystal's relaxation moved far from the starting structure."], "on_the_method": {"known_error": "We have no test on bands as narrow as its electrons', whose masses depend strongly on the functional, and whose real carriers often hop as small polarons, while in our tests the holes' masses of nine semiconductors were 13% off HSE06's."}}, "run_times": {"this_property": ["r²SCAN+rVV10 single point with band energies, 5 runs (36 atoms, 20 k-points): from 19 s (bands at 38 k-points) to 1.9 min (bands at 320 k-points) on 16 vCPUs (AMD EPYC), summing to 4.8 min.", "BoltzTraP2, band interpolation and Boltzmann transport (36 atoms, 8 bands, 512 irreducible k-points): 5 s on 4 vCPUs (Intel Xeon).", "Together these used 77 vCPU-minutes."]}}